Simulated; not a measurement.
{"title": "Diffusion of F through Ta₂AlC, as an interstitial", "series": ["F in conducting carbides, between the sites", "Light impurities in Ta₂AlC, between the sites"], "method": "Plane-wave PAW DFT in VASP 6.6.1, in a neutral periodic cell of the ideal crystal, of fixed size, with no spin–orbit coupling. The supercells have no spin, though PBEsol tested the guest's main structures for a moment. The learned potentials PET-OMat-S 1.0 and PET-MAD-S 1.6 proposed structures and shaped the optimiser's steps, and give none of the values. r²SCAN relaxed them with quicker settings: a coarse 2×2×2 k-mesh, a smearing of 0.2 eV, a cutoff of 400 eV, and softer PAW datasets, some with fewer semicore shells. Those also gave the guest's force constants, by central differences with the host held still. Its final energies are single points at 500 eV, with the recommended or harder datasets, on a 5×5×4 mesh in the coarse mesh's density (Harris's energy), extrapolated from a smearing of 0.1 eV to none. For those each structure was given any symmetry that it had within 0.1 Å, and stretched to those datasets' lattice, which was relaxed at 800 eV. r²SCAN+rVV10, PBEsol and RPBE gave single points at those structures on the coarse mesh, stretched to each one's own lattice (for r²SCAN+rVV10 only to first order, by the pressure), and take r²SCAN's correction for the mesh and its force constants. Each relaxed its own gases and elements.", "search": "Between them the potentials found 28 forms and tried 118 paths. r²SCAN's runs on those that could matter numbered 25 for single points, 1 for relaxations and 8 for searches for saddles. Each new saddle that converged was followed down to its ends. Twenty random cases were searched again, harder and from another seed but with the same potentials. They gave no path that was over 0.02 eV (1%) lower. The guest may push out a host atom that stays near, but the crystal has no other defect. In a real film, grain boundaries are often much faster than the lattice.", "definitions": "A migration barrier is the highest saddle of the lowest path found on which the guest can travel without end in those directions, over its lowest form. Directions are on the conventional cell's three axes. The diffusivity is a lone interstitial's, from harmonic transition-state theory for each hop found, summed over the crystal's network of them. It counts only the guest's own vibrations, and leaves out the host's, tunnelling, recrossing, expansion, melting and changes of phase. The theory fails where a barrier is under a few kT, and an error of 0.1 eV is 0.75 decades at 400 °C. The activation energy and D₀ are those of the tangent to ln D against 1/kT. The permeability is the interstitials' steady flux times a film's thickness, with 1 bar of each named gas on one side and no guest on the other. It assumes a dilute solution, surfaces in equilibrium with the gases, and that no compound of the guest forms, so under a reactive gas it's only a coefficient, to be scaled down to the guest's real activity. A relaxation volume is the defect's swelling of the crystal at a fixed shape: the rise in the cell's pressure times its volume, over the bulk modulus for an even scaling of the perfect crystal. A free crystal's can differ much where the crystal is anisotropic or its atoms shift under pressure, and a small one even in sign. The strain energy is roughly what the even swelling would release, and hasn't been taken off.", "known_errors": "We found no sound measurement for this sort of guest and host, so these values are unchecked. In tests, a still finer mesh moved barriers by up to 0.04 eV (3%) in eight cases, harder datasets at 600 eV by up to 0.01 eV (1%) in six, and a self-consistent density by as much in five. The fine mesh's own correction can be 0.2 eV (about 10%), so the path that the coarse one chose may not be quite the lowest. The cell's size wasn't tested. Relaxation volumes come from the coarse mesh, and were up to 12% off for five interstitials, and probably about 20% for copper's vacancy, though one doubtful test gave 50%. A hop that seemed to lie well under the highest had only one single point, which can miss its top.", "host": {"name": "Ta₂AlC", "structure": "layered MAX phase", "space_group": "P6_3/mmc (194)", "r²SCAN lattice constants, Å": [3.078, 3.078, 13.936], "r²SCAN bulk modulus, under a uniform stretch with no relaxation, GPa": 236, "supercell": "128 sites, about 12 Å or more from their images", "formation energy, eV per atom": {"r²SCAN": -0.61, "r²SCAN+rVV10": -0.61, "PBEsol": -0.58, "RPBE": -0.56}, "r²SCAN mean Bader charges, e": {"Ta": 0.97, "Al": -0.05, "C": -1.9}}, "traps": "In r²SCAN, the Al vacancy binds this guest by 1.16 eV. In r²SCAN, the Ta vacancy binds this guest by 0.91 eV. Such traps lower the effective diffusivity, but not the steady permeation by interstitials.", "values": {"migration barrier within the (0 0 1) plane, eV": {"static": {"r²SCAN": 1.56, "r²SCAN+rVV10": 1.56, "PBEsol": 1.46, "RPBE": 1.38}, "with zero-point energies": {"r²SCAN": 1.55, "r²SCAN+rVV10": 1.55, "PBEsol": 1.46, "RPBE": 1.37}}, "migration barrier in all three dimensions, eV": {"static": {"r²SCAN": 8.1, "r²SCAN+rVV10": 8.16, "PBEsol": 8.09, "RPBE": 7.75}, "with zero-point energies": {"r²SCAN": 8.13, "r²SCAN+rVV10": 8.19, "PBEsol": 8.12, "RPBE": 7.78}}, "agreement": "r²SCAN, r²SCAN+rVV10, PBEsol and RPBE put the lowest static barrier from 1.38 to 1.56 eV, a spread of 12% of r²SCAN's value.", "diffusivity in the fastest direction": {"direction, in r²SCAN at 400 °C": "within the (0 0 1) plane", "log₁₀ D, with D in m²/s": {"100 °C": {"r²SCAN": -27.4, "r²SCAN+rVV10": -27.5, "PBEsol": -26.2, "RPBE": -25.1}, "400 °C": {"r²SCAN": -18.1, "r²SCAN+rVV10": -18.1, "PBEsol": -17.4, "RPBE": -16.8}, "800 °C": {"r²SCAN": -13.7, "r²SCAN+rVV10": -13.8, "PBEsol": -13.3, "RPBE": -12.9}}, "activation energy at 400 °C, eV": {"r²SCAN": 1.55, "r²SCAN+rVV10": 1.56, "PBEsol": 1.46, "RPBE": 1.38}, "log₁₀ D₀ at 400 °C, with D₀ in m²/s": {"r²SCAN": -6.4, "r²SCAN+rVV10": -6.4, "PBEsol": -6.4, "RPBE": -6.4}}, "diffusivity in the slowest direction": {"direction, in r²SCAN at 400 °C": "along [0 0 1]", "log₁₀ D, with D in m²/s": {"100 °C": {"r²SCAN": -115.9, "r²SCAN+rVV10": -116.6, "PBEsol": -115.1, "RPBE": -110.6}, "400 °C": {"r²SCAN": -66.8, "r²SCAN+rVV10": -67.3, "PBEsol": -66.3, "RPBE": -63.8}, "800 °C": {"r²SCAN": -44.1, "r²SCAN+rVV10": -44.4, "PBEsol": -43.7, "RPBE": -42.1}}, "activation energy at 400 °C, eV": {"r²SCAN": 8.16, "r²SCAN+rVV10": 8.21, "PBEsol": 8.11, "RPBE": 7.77}, "log₁₀ D₀ at 400 °C, with D₀ in m²/s": {"r²SCAN": -5.8, "r²SCAN+rVV10": -5.8, "PBEsol": -5.6, "RPBE": -5.6}}, "log₁₀ of the permeability in the fastest direction, in atoms m⁻¹ s⁻¹": {"under F₂": {"100 °C": {"r²SCAN": 28.8, "r²SCAN+rVV10": 30.0, "PBEsol": 27.3, "RPBE": 22.5}, "400 °C": {"r²SCAN": 24.0, "r²SCAN+rVV10": 24.7, "PBEsol": 23.1, "RPBE": 20.5}, "800 °C": {"r²SCAN": 21.9, "r²SCAN+rVV10": 22.3, "PBEsol": 21.3, "RPBE": 19.7}}, "under HF and H₂": {"100 °C": {"r²SCAN": -8.6, "r²SCAN+rVV10": -7.4, "PBEsol": -9.9, "RPBE": -13.2}, "400 °C": {"r²SCAN": 3.1, "r²SCAN+rVV10": 3.8, "PBEsol": 2.4, "RPBE": 0.6}, "800 °C": {"r²SCAN": 8.7, "r²SCAN+rVV10": 9.1, "PBEsol": 8.2, "RPBE": 7.0}}}}, "the lowest form, in r²SCAN": {"form": "The guest lies 1.78 Å from the nearest site, which is one of Al.", "guest's nearest atoms' distances, Å": {"Al": [2.14, 2.14, 2.14], "Ta": [2.27, 2.27]}, "guest's Bader charge, e": -1.01, "guest's Bader volume, Å³": 10.3, "quanta of the guest's vibrations, meV": [22, 22, 44], "relaxation volume, Å³": 4.1, "strain energy of the fixed cell, eV": 0.01, "atoms around the guest (x y z from it, Å)": "Al 0.00 2.14 0.00; Al -1.85 -1.07 0.00; Al 1.85 -1.07 0.00; Ta 0.00 0.00 -2.27; Ta 0.00 0.00 2.27; Al -3.05 1.76 0.00; Al 3.05 1.76 0.00; Al 0.00 -3.52 0.00"}, "the highest saddle for travel within the (0 0 1) plane, in r²SCAN": {"on a hop in which": "the guest moves 2.0 Å", "form": "The guest lies 1.66 Å from the nearest site, which is one of Al.", "guest's nearest atoms' distances, Å": {"Al": [1.91, 1.91], "Ta": [2.2]}, "guest's Bader charge, e": -1.05, "guest's Bader volume, Å³": 9.7, "quanta of the guest's vibrations across the path, meV": [33, 39], "relaxation volume, Å³": 6.5, "strain energy of the fixed cell, eV": 0.02, "atoms around the guest (x y z from it, Å)": "Al -1.80 -0.36 0.55; Al 1.80 -0.36 0.55; Ta 0.00 -1.29 -1.78; Al 0.00 2.48 0.53; Ta -1.58 1.47 -1.75; Ta 1.58 1.47 -1.75; C 0.00 0.55 -2.93; Ta 0.00 -1.27 2.77; Al 0.00 -3.04 0.53; Ta -1.54 1.45 2.74; Ta 1.54 1.45 2.74"}, "the highest saddle for travel in all three dimensions, in r²SCAN": {"on a hop in which": "an atom of C moves 2.5 Å", "form": "The guest lies 0.72 Å from the nearest site, which is one of C. Site with no atom of its own within 0.7 Å: C (0.7 Å from the guest). An atom of C (2.2 Å from the guest) lies off the sites, or shares one.", "guest's nearest atoms' distances, Å": {"Ta": [2.06, 2.06, 2.07], "C": [2.21, 2.51, 2.53]}, "guest's Bader charge, e": -0.83, "guest's Bader volume, Å³": 7.8, "quanta of the guest's vibrations, meV": [54, 59, 59], "relaxation volume, Å³": 12.9, "strain energy of the fixed cell, eV": 0.07, "atoms around the guest (x y z from it, Å)": "Ta -1.07 -1.30 1.18; Ta 0.61 1.59 1.16; Ta -1.06 0.64 -1.65; C 1.85 -0.90 -0.81; C -2.48 -0.31 -0.24; C -0.96 2.33 -0.25; Ta 2.21 -1.31 1.14; Ta 0.61 -2.23 -1.63; Ta 2.25 0.74 -1.78; Ta -2.50 1.46 1.00; C -0.93 -2.96 -0.25; C 2.13 2.32 -0.28; Al -0.97 0.60 3.25"}, "path": {"about": "These hops can be repeated without end, with any steps between forms that differ by under 0.35 Å, which are taken to have no barrier and aren't listed. Energies here are r²SCAN's with the quicker settings, which can be 0.1 eV or more off, over form A, which is the lowest. A form with no energy wasn't fully relaxed in DFT, and its shape may be a learned potential's.", "forms": {"A": {"energy, eV": 0.0, "form": "The guest lies 1.78 Å from the nearest site, which is one of Al.", "guest's nearest atoms' distances, Å": {"Al": [2.14, 2.14, 2.14], "Ta": [2.27, 2.27]}}, "B": {"energy, eV": null, "form": "The guest lies 2.0 Å from the nearest site, which is one of Al.", "guest's nearest atoms' distances, Å": {"Al": [2.25, 2.25, 2.26], "Ta": [2.25, 2.26, 2.26], "C": [2.57]}}}, "hops": [{"from": "A", "to": "B", "in which": "the guest moves 2.0 Å", "top, eV": 1.59}, {"from": "B", "to": "A", "in which": "the guest moves 2.0 Å", "top, eV": 1.59}]}, "notes_on_the_results": {"doubts": ["At a limiting saddle it's mostly the host's atoms that move, so its prefactor assumes a quantum of 20 meV for them."]}, "run_times": ["a perfect crystal, relaxed in r²SCAN in VASP, 5 runs (1 to 8 atoms): 50 to 784 s each on 32 vCPUs (AMD EPYC, Intel Xeon).", "a perfect crystal, relaxed in PBEsol in VASP, 4 runs (1 to 8 atoms): 27 to 332 s each on 32 vCPUs (AMD EPYC, Intel Xeon).", "a perfect crystal, relaxed in RPBE in VASP, 4 runs (1 to 8 atoms): 27 to 496 s each on 32 vCPUs (AMD EPYC, Intel Xeon).", "a perfect crystal, relaxed in r²SCAN+rVV10 in VASP, 4 runs (1 to 8 atoms): 52 to 766 s each on 32 vCPUs (AMD EPYC, Intel Xeon).", "a reference gas, relaxed in r²SCAN in VASP, with its vibrations, 3 runs (2 atoms): 197 to 355 s each on 16 vCPUs (AMD EPYC, Intel Xeon).", "a reference gas, relaxed in PBEsol in VASP, with its vibrations, 3 runs (2 atoms): 142 to 195 s each on 16 vCPUs (AMD EPYC, Intel Xeon).", "a reference gas, relaxed in RPBE in VASP, with its vibrations, 3 runs (2 atoms): 90 to 153 s each on 16 vCPUs (AMD EPYC).", "a reference gas, relaxed in r²SCAN+rVV10 in VASP, with its vibrations, 3 runs (2 atoms): 550 to 829 s each on 16 vCPUs (AMD EPYC).", "single points in r²SCAN and r²SCAN+rVV10 in VASP, with Bader charges by critic2, and r²SCAN's levels on the fine mesh, 6 runs (128 to 129 atoms): 3,198 to 9,380 s each on 32 vCPUs (AMD EPYC).", "a PBEsol single point in VASP, on the coarse mesh, 6 runs (128 to 129 atoms): 748 to 1,452 s each on 16 vCPUs (AMD EPYC, Intel Xeon).", "a RPBE single point in VASP, on the coarse mesh, 6 runs (128 to 129 atoms): 942 to 1,718 s each on 16 vCPUs (AMD EPYC, Intel Xeon).", "a search for forms and paths with the learned potential PET-OMat-S 1.0, which only proposes structures (129 atoms): 2,086 s on 8 vCPUs (AMD EPYC).", "a search for forms and paths with the learned potential PET-MAD-S 1.6, which only proposes structures (129 atoms): 2,839 s on 8 vCPUs (AMD EPYC).", "the choice of the next runs, with any further paths from the learned potential PET-OMat-S 1.0, 9 runs: 2 to 623 s each on 4 vCPUs (AMD EPYC, Intel Xeon).", "a r²SCAN single point in VASP, to screen a proposed structure, 25 runs (129 atoms): 555 to 1,251 s each on 16 vCPUs (AMD EPYC, Intel Xeon).", "a r²SCAN relaxation in VASP, with the guest's force constants (129 atoms): 2,720 s on 32 vCPUs (AMD EPYC).", "a r²SCAN search for a saddle in VASP, with the guest's force constants and a descent to its ends, 7 runs (129 atoms): 1,782 to 18,646 s each on 32 vCPUs (AMD EPYC).", "a r²SCAN search for a saddle in VASP, from an elastic band, with the guest's force constants and a descent to its ends (129 atoms): 12,469 s on 32 vCPUs (AMD EPYC).", "PBEsol single points in VASP, with and without spin, 2 runs (129 atoms): 1,613 to 1,754 s each on 16 vCPUs (AMD EPYC)."]}